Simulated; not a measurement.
{"title": "Diffusion of Be through hexagonal VN, as an interstitial", "series": ["Be in conducting nitrides, between the sites", "Guests in hexagonal VN, between the sites"], "method": "Plane-wave PAW DFT in our DFT code, in a neutral periodic cell of the ideal crystal, of fixed size, at 0 K, with no zero-point energy or spin–orbit coupling. The learned potentials PET-MAD-S 1.6 and PET-OMat-S 1.0 proposed starting structures, and give none of the values. r²SCAN relaxed them with quicker settings: a 2×2×2 k-mesh, a smearing of 0.2 eV, coarser grids, larger cores for a host's late metals, and plane waves that fade out around 390 eV. r²SCAN's energies are single points at those structures, on a 6×6×6 mesh (interpolated from a coarser one) with that cutoff at 510 eV and a search for lower electronic and magnetic states, and are extrapolated from a smearing of 0.1 eV to none. PBEsol, RPBE and optB86b-vdW gave single points on the coarse mesh, with spin only where r²SCAN has moments and with those structures stretched to each one's own lattice, and take r²SCAN's correction for the mesh.", "search": "As the barrier was high, each potential led a search of its own. In the one that is kept, the potential found 3 forms and tried 34 paths between them. Over both, r²SCAN made 20 relaxations, screened the saddles that could matter by single points, and made 9 climbing-image elastic bands, from bent starts. No saddle's vibrations were calculated. The search lets the guest push out a host atom that stays near, but adds no other defect to the ideal crystal. This is diffusion through the perfect lattice, while in a real film grain boundaries are often much faster.", "definitions": "The migration barrier is the highest saddle of the lowest path found on which the guest can travel without end, over the defect's lowest form. The highest saddle over the guest's own element is the solution energy plus the barrier. The guest comes from hexagonal close-packed Be. A relaxation volume is by how much the defect would swell the crystal at a fixed shape (which the bulk modulus also assumes), and directions are on the conventional cell's three axes.", "known_errors": "Interstitials' barriers in compounds haven't been checked against measurements. In tests, a final mesh 1.6 times as dense moved 9 barriers by 0.01 eV on average (0.4% of their size, and 0.03 eV at most), and 21 vacancies' formation energies by 0.03 eV on average (1.4% of their size, and 0.13 eV at most). Cells of twice the size moved 14 barriers by 0.09 eV on average (3.0% of their size, and 0.39 eV at most), and 12 vacancies' formation energies by 0.07 eV on average (2.3% of their size, and 0.29 eV at most). VASP in our DFT code's place moved 7 barriers by 0.01 eV on average (0.3% of their size, and 0.02 eV at most), and 4 vacancies' formation energies by 0.01 eV on average (0.3% of their size, and 0.02 eV at most). The search can miss a lower path or form. Of 53 routes that a test searched again, twice as hard and with other potentials, 4 ended with a saddle or a resting form over 0.1 eV lower, and 2 with one that much higher, by up to 23% of the barrier. ", "host": {"name": "hexagonal VN", "structure": "WC type", "space_group": "P-6m2 (187)", "r²SCAN lattice constants, Å": [2.728, 2.728, 2.633], "r²SCAN bulk modulus, GPa": 359, "supercell": "128 sites, at least 10.53 Å from their images", "formation energy, eV per atom": {"r²SCAN": -1.35, "PBEsol": -1.38, "RPBE": -0.97, "optB86b-vdW": -1.37}, "r²SCAN mean Bader charges, e": {"V": 1.49, "N": -1.49}, "r²SCAN chemical potentials, in eV from the pure elements'": {"V-rich": {"V": 0.0, "N": -2.71}, "N-rich": {"V": -2.71, "N": 0.0}}}, "values": {"migration barrier, eV": {"r²SCAN": 5.07, "PBEsol": 5.11, "RPBE": 4.74, "optB86b-vdW": 4.92}, "solution energy, eV": {"r²SCAN": 1.96, "PBEsol": 1.96, "RPBE": 1.92, "optB86b-vdW": 1.9}, "highest saddle over the guest's own element, eV": {"r²SCAN": 7.04, "PBEsol": 7.07, "RPBE": 6.66, "optB86b-vdW": 6.82}, "directions": "That barrier is for travel in all three dimensions.", "agreement": "r²SCAN, PBEsol, RPBE and optB86b-vdW put the migration barrier from 4.74 to 5.11 eV, a spread of 7% of r²SCAN's value."}, "rates": {"about": "Each is log₁₀ of a rate in s⁻¹, as ν exp(−E/kT) with that functional's energy. ν is 20 THz, the frequency in a sine-shaped well of the limiting hop's r²SCAN height, length and mass. That leaves out the entropy and the number of equivalent hops, which can add two or more decades, and an error of 0.1 eV is 0.75 decades at 400 °C.", "one interstitial's passages over the highest saddle": {"100 °C": {"r²SCAN": -55.2, "PBEsol": -55.7, "RPBE": -50.7, "optB86b-vdW": -53.2}, "400 °C": {"r²SCAN": -24.7, "PBEsol": -25.0, "RPBE": -22.2, "optB86b-vdW": -23.6}, "800 °C": {"r²SCAN": -10.5, "PBEsol": -10.7, "RPBE": -9.0, "optB86b-vdW": -9.8}}}, "the lowest form, in r²SCAN": {"form": "The guest lies off the sites, 1.57 Å from the nearest.", "guest's nearest atoms' distances, Å": {"N": [1.59, 1.59, 1.59]}, "guest's Bader charge, e": 1.31, "guest's Bader volume, Å³": 2.2, "guest's moment, μB": 0.0, "relaxation volume, Å³": 6.3, "atoms around the guest (x y z from it, Å)": "N 0.00 -1.59 0.00; N 1.38 0.80 0.00; N -1.38 0.80 0.00; V 1.42 -0.82 1.37; V -1.42 -0.82 1.37; V 1.42 -0.82 -1.37; V -1.42 -0.82 -1.37; V 0.00 1.64 -1.37; V 0.00 1.64 1.37; N -1.37 0.79 2.65; N -1.37 0.79 -2.65; N 1.37 0.79 2.65; N 0.00 -1.59 2.65; N 1.37 0.79 -2.65; N 0.00 -1.59 -2.65; N 2.74 -1.58 0.00; N -2.74 -1.58 0.00; N 0.00 3.16 0.00; V -2.74 1.58 -1.33; V -2.74 1.58 1.33; V 2.74 1.58 1.33; V 2.74 1.58 -1.33"}, "the highest saddle, in r²SCAN": {"on a hop in which": "the guest moves 2.63 Å", "guest's nearest atoms' distances, Å": {"N": [1.51, 1.73], "V": [1.83, 1.84]}, "guest's Bader charge, e": 1.47, "guest's Bader volume, Å³": 1.8, "guest's moment, μB": 0.0, "relaxation volume, Å³": 10.3, "atoms around the guest (x y z from it, Å)": "N -0.87 0.42 1.16; N -0.71 0.37 -1.53; V 0.92 1.54 -0.37; V -0.90 -1.57 -0.35; N 1.97 0.42 1.02; V 1.95 -1.18 -0.32; N 0.58 -1.99 1.02; V -2.14 1.18 -0.29; N 2.01 0.41 -1.66; N 0.60 -2.02 -1.65; V 0.59 1.20 2.33; V -0.79 -1.20 2.35; N 0.61 2.82 1.05; N -2.18 -2.02 1.05; V 0.61 1.20 -2.94; V 1.95 -1.18 2.32; V -0.77 -1.20 -2.93; N 0.60 2.86 -1.71; V -2.15 1.19 2.36; N -2.20 -2.02 -1.69"}, "path": {"about": "Energies here are r²SCAN's with the quicker settings, over form A, which is the lowest with the final ones. These hops can be repeated without end, and each round advances the guest by 2.63 Å along [0 0 1] on average.", "forms": {"A": {"energy, eV": 0.0, "form": "The guest lies off the sites, 1.57 Å from the nearest."}}, "hops": [{"from": "A", "to": "A", "in which": "the guest moves 2.63 Å", "top, eV": 5.04}]}, "run_times": ["r²SCAN relaxation of the perfect supercell, in our DFT code (128 atoms): 50 s on 16 vCPUs (AMD EPYC).", "r²SCAN single points at the full cutoff, on the fine mesh with a search for lower electronic states, and on the coarse mesh, in our DFT code (128 atoms): 379 s on 32 vCPUs (AMD EPYC).", "single points in PBEsol, RPBE, optB86b-vdW, in our DFT code (128 atoms): 97 s on 8 vCPUs (AMD EPYC).", "relaxations of a reference crystal or molecule in each functional, in our DFT code, 8 runs (1 to 2 atoms): 6 to 26 s each on 8 vCPUs (AMD EPYC).", "a search for forms and paths with the learned potential PET-OMat-S 1.0, which only proposes structures (129 atoms): 691 s on 8 vCPUs (Intel Xeon).", "a stretch of the search for the lowest path, which is many r²SCAN relaxations and elastic bands, in our DFT code, 2 runs (129 atoms): 83 to 179 s each on one H100.", "a search for forms and paths with the learned potential PET-MAD-S 1.6, which only proposes structures (129 atoms): 2,037 s on 8 vCPUs (AMD EPYC).", "r²SCAN single points at the full cutoff, on the fine mesh with a search for lower electronic states, and on the coarse mesh, in our DFT code, 2 runs (129 atoms): 37 to 52 s each on one H100.", "single points in PBEsol, RPBE, optB86b-vdW, in our DFT code (129 atoms): 16 s on one H100."]}